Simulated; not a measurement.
{"material": "P6₃/mmc WB₂(10-12) on Fm-3m MgO(100)", "family": "metals on semiconductors and insulators", "design": {"substrate": "MgO", "film": "WB2", "fit": 1}, "method": "One abrupt interface between two stoichiometric slabs in vacuum, at 0 K, with the film strained to the substrate. Indices are on the axes of each space group's standard setting. Each crystal was relaxed beforehand in r²SCAN+rVV10 in VASP. The learned potential PET-MAD ranked its faces and endings, and with D3 chose the arrangement, and but for magnetic metals and some other magnets set the film's thinning and inner displacements and each slab's far face, which DFT holds as they are. r²SCAN+rVV10 in our DFT code (PAW, 480 eV, dipole correction) relaxed up to 6 Å on each side of the interface, and the same atoms of each slab alone, for up to three pairs of endings. The values are those of the pair with the highest work of separation less the cost of its two cuts, which is the potential's less what the bare slabs gain in DFT. Band edges are those of the unstrained bulk crystals in HSE06, plus any spin–orbit shift from r²SCAN in VASP, lined up by the atoms' potentials in each slab's middle, and followed to the interface along any field there.", "check_against_measurements": {"summary": "The barriers were compared with published measurements on 249 pairs, whatever face was measured and with a pair's two barriers related by its measured gap, and were 0.45 eV off for electrons and 0.53 for holes (root mean square), with the largest misses on wide gaps. Their differences between two substrates under one metal beat predicting none, though for electrons only narrowly without the gaps of over 5 eV, but those between two metals on one substrate didn't: they were 0.44 eV off against 0.38, though 70% of those measured at 0.2 eV or more had the right sign. The works were compared with those of 62 pairs, mostly from liquid drops on ceramics or glass and then raised by 28% (the median by which the solid metals' calculated surface energies exceed their liquids' measured surface tensions), and were 0.76 J/m² too high on average, most of all on nitrides, SiC and diamond, and their differences were worse than predicting none (1.04 against 0.54 J/m²). The dipole is unchecked. Where two metals' barriers were calculated to differ by 0.65 eV or more, the measured difference was typically a third of that, so a ranking of metals is the calculation's, and may not hold in real contacts. The 25 electron barriers that were calculated at 0.6 eV or less, with 1.5 eV or more for holes, were 0.5 eV too low on average. About a fifth of the library was added after this comparison: most of its magnets, ordered alloys and semimetals, every crystal of over 24 atoms, and those with Pr, Nd or a noble gas. Eleven electron barriers with those metals, seven of them Cr's, were then 0.77 eV off, or 0.43 without Cr on BN, which was 2.2 eV too low. Three more were stopped unfinished.", "properties": {"electron barrier": {"bar": "missed, with an error in a change of substrate of 0.63 eV, against a bar of 0.40 and 1.31 for predicting no change", "least_change_taken_as_resolved": "0.65 eV"}, "hole barrier": {"bar": "missed, with an error in a change of substrate of 0.80 eV, against a bar of 0.40 and 1.71 for predicting no change", "least_change_taken_as_resolved": "0.8 eV"}}, "failed": {"a barrier's change between two metals on one substrate": "an error of 0.44 eV, against a bar of 0.40 and 0.38 for predicting no change", "work of separation": "an error in a change of 1.04 J/m², against a bar of 0.45 and 0.54 for predicting no change"}}, "known_limit": "Against measurements of liquid metals on crystals with a gap, this method's works of separation did worse than predicting no change. They are those of ideal, clean faces, and can be many times the measured ones, above all on diamond, SiC and nitrides. Our DFT code often warns that a k-mesh, which is shifted off Γ, lacks the crystal's symmetry. For 107 bulk crystals with that warning, the HSE06 gaps were within 0.1 eV of VASP's. Its effect on the slabs is untested.", "warnings": ["Nothing tests how far the two crystals would react in time, or whether this interface could be grown. Other faces, endings or oxygen contents can give very different values."], "substrate": {"formula": "MgO", "space_group": "Fm-3m", "lattice_lengths_A": [4.185, 4.185, 4.185], "face": "(100)", "cells_in_the_ending": 1, "outer_planes_before_relaxing": "MgO, MgO at 2.1 Å", "on_the_relaxed_bare_face": "each element's outermost atom lies at a depth of 0.0 Å for O and 0.0 Å for Mg", "hse06_gap_eV": 6.69, "r2scan_rvv10_gap_without_spin_orbit_coupling_eV": 5.78, "spin_orbit_coupling_included": false, "bare_ionisation_energy_eV": 6.3, "bare_electron_affinity_eV": -0.39}, "film": {"formula": "WB2", "space_group": "P6_3/mmc", "lattice_lengths_A": [3.006, 3.006, 13.93], "face": "(10-12)", "cells_in_the_ending": 1, "outer_planes_before_relaxing": "WB, WB₂ at 0.7 Å, WB₃ at 1.2 Å, B₂ at 1.7 Å", "on_the_relaxed_bare_face": "each element's outermost atom lies at a depth of 0.0 Å for B and 0.1 Å for W", "note": "The lattice lengths are the unstrained crystal's, and the bare levels the strained film's.", "bare_work_function_eV": 4.78}, "fit": "1 cell of WB₂(10-12) on 5 of MgO(100), with [1-210] along [011], in 43.8 Å² and 150 atoms; the film is strained by −0.5% and −1.6% in the plane and +0.8% along its normal", "values": {"electron_barrier_eV": 3.44, "hole_barrier_eV": 3.25, "work_of_separation_J_per_m2": 1.27, "shortest_distance_across_A": 2.12, "interface_dipole_eV": 1.73}, "standard_errors": {}, "definitions": {"electron_barrier_eV": "The substrate's conduction edge less the Fermi level.", "hole_barrier_eV": "The Fermi level less the substrate's valence edge.", "work_of_separation_J_per_m2": "The energy to part the interface into two relaxed slabs, with the film still strained.", "shortest_distance_across_A": "The shortest distance between an atom of the substrate and one of the film.", "interface_dipole_eV": "How far joining raises the film's levels against the substrate's, from where a common vacuum level puts them."}, "search": ["the learned potential PET-MAD, with D3's dispersion, relaxed 32 placings, and has a work of separation of 1.72 J/m² for this one", "MgO ends, before relaxing and in one cell of its face, in MgO, MgO at 2.1 Å", "WB₂ ends, before relaxing and in one cell of its face, in WB, WB₂ at 0.7 Å, WB₃ at 1.2 Å, B₂ at 1.7 Å"], "other_endings": [], "bonding": "shortest distance across 2.12 Å (W–O, the film's atom first); contacts within 1.17 times their covalent radii and 0.7 Å of both atoms' shortest: W–O 4.6 per nm² at 2.12–2.38 Å, B–Mg 2.3 per nm² at 2.47 Å, W–Mg 2.3 per nm² at 3.39 Å", "structure": {"cell_A": [[2.959, 0.0, 0.0], [0.0, 14.795, 0.0], [0.0, 0.0, 44.8]], "symbols": "Mg O Mg O Mg O Mg O Mg O Mg O Mg O Mg O Mg O Mg O Mg O Mg O Mg O Mg O Mg O Mg O Mg O Mg O Mg O Mg O Mg O Mg O Mg O Mg O Mg O Mg O Mg O Mg O Mg O Mg O Mg O Mg O Mg O Mg O Mg O Mg O Mg O Mg O Mg O Mg O Mg O Mg O Mg O Mg O Mg O W B B B W B B W B B B W W B B B W B B W B B B W W B B B W B B W B B B W W B B B W B B W B B B W W B B B W B B W B B B W", "substrate_atoms": 90, "positions_from_the_learned_potential_A": [[2.96, 14.8, 7.22], [1.48, 1.48, 7.21], [1.48, 1.48, 9.31], [2.96, 14.79, 9.33], [2.96, 2.96, 11.4], [1.48, 1.48, 11.42], [1.48, 1.48, 13.5], [0.0, 2.96, 13.5], [0.0, 0.0, 15.6], [1.48, 1.48, 15.6], [1.48, 1.48, 17.69], [2.96, 0.0, 17.69], [0.0, 0.02, 19.8], [1.48, 1.5, 19.79], [1.48, 1.46, 21.96], [0.0, 0.04, 21.9], [0.0, 14.65, 24.07], [1.48, 1.37, 24.29], [2.96, 2.96, 7.22], [1.48, 4.44, 7.21], [1.48, 4.44, 9.31], [2.96, 2.96, 9.33], [2.96, 5.92, 11.4], [1.48, 4.44, 11.42], [1.48, 4.44, 13.5], [2.96, 5.92, 13.5], [0.0, 2.96, 15.6], [1.48, 4.44, 15.6], [1.48, 4.44, 17.69], [2.96, 2.96, 17.69], [0.0, 2.95, 19.84], [1.48, 4.42, 19.83], [1.48, 4.4, 22.01], [0.0, 2.92, 21.99], [0.01, 2.92, 24.28], [1.49, 4.41, 24.07], [2.96, 5.92, 7.22], [1.48, 7.4, 7.21], [1.48, 7.4, 9.31], [2.96, 5.92, 9.33], [2.96, 8.88, 11.4], [1.48, 7.4, 11.42], [1.48, 7.4, 13.5], [0.0, 8.88, 13.5], [2.96, 5.92, 15.6], [1.48, 7.4, 15.6], [1.48, 7.4, 17.69], [2.96, 5.92, 17.69], [0.0, 5.89, 19.83], [1.48, 7.37, 19.77], [1.48, 7.39, 21.88], [0.0, 5.91, 21.96], [0.01, 5.86, 24.15], [1.48, 7.49, 23.97], [2.96, 8.88, 7.22], [1.48, 10.36, 7.21], [1.48, 10.36, 9.31], [2.96, 8.88, 9.33], [2.96, 11.84, 11.4], [1.48, 10.36, 11.42], [1.48, 10.36, 13.5], [0.0, 11.84, 13.5], [0.0, 8.88, 15.6], [1.48, 10.36, 15.6], [1.48, 10.36, 17.69], [2.96, 8.88, 17.69], [0.0, 8.86, 19.77], [1.48, 10.35, 19.72], [1.48, 10.42, 21.76], [0.0, 8.85, 21.79], [0.0, 9.07, 23.81], [1.48, 10.43, 23.72], [2.96, 11.84, 7.22], [1.48, 13.32, 7.21], [1.48, 13.32, 9.31], [2.96, 11.84, 9.33], [2.96, 14.8, 11.4], [1.48, 13.32, 11.42], [1.48, 13.32, 13.5], [0.0, 14.8, 13.5], [0.0, 11.84, 15.6], [1.48, 13.32, 15.6], [1.48, 13.32, 17.69], [2.96, 11.84, 17.69], [0.0, 11.86, 19.75], [1.48, 13.35, 19.74], [1.48, 13.31, 21.85], [0.0, 11.86, 21.74], [0.0, 11.85, 23.96], [1.48, 13.27, 23.84], [0.0, 8.1, 37.59], [1.48, 6.45, 37.56], [1.48, 2.16, 36.94], [0.0, 10.14, 36.71], [0.0, 0.48, 36.78], [1.48, 13.55, 36.77], [0.0, 5.88, 37.12], [1.48, 4.35, 36.35], [1.48, 9.39, 36.49], [0.0, 2.63, 36.29], [0.0, 13.15, 36.07], [1.48, 11.45, 35.6], [1.48, 7.3, 35.32], [0.0, 5.58, 35.1], [0.0, 1.37, 34.72], [1.48, 9.37, 34.52], [1.48, 14.41, 34.49], [0.0, 12.66, 34.28], [1.48, 5.26, 34.27], [0.0, 3.46, 33.98], [0.0, 8.47, 33.97], [1.48, 1.71, 33.71], [1.48, 12.34, 33.44], [0.0, 10.55, 33.19], [0.0, 6.42, 32.87], [1.48, 4.64, 32.63], [1.48, 0.49, 32.33], [0.0, 8.49, 32.1], [0.0, 13.52, 32.05], [1.48, 11.74, 31.8], [0.0, 4.34, 31.81], [1.48, 2.56, 31.55], [1.48, 7.58, 31.5], [0.0, 0.79, 31.27], [0.0, 11.44, 30.99], [1.48, 9.66, 30.75], [1.48, 5.51, 30.44], [0.0, 3.71, 30.18], [0.0, 14.39, 29.87], [1.48, 7.6, 29.68], [1.48, 12.64, 29.62], [0.0, 10.85, 29.36], [1.48, 3.4, 29.34], [0.0, 1.66, 29.06], [0.0, 6.69, 29.13], [1.48, 14.71, 28.81], [1.48, 10.53, 28.55], [0.0, 8.77, 28.35], [0.0, 4.6, 28.03], [1.48, 2.9, 27.57], [1.48, 13.51, 27.37], [0.0, 6.69, 27.27], [0.0, 11.74, 27.26], [1.48, 10.04, 26.76], [0.0, 2.55, 26.86], [1.48, 0.84, 26.62], [1.48, 5.88, 26.84], [2.96, 13.87, 26.56], [0.0, 9.59, 26.18], [1.48, 7.86, 26.04]], "relaxed_positions_A": [[2.96, 14.8, 7.22], [1.48, 1.48, 7.21], [1.48, 1.48, 9.31], [2.96, 14.79, 9.33], [2.96, 2.96, 11.4], [1.48, 1.48, 11.42], [1.48, 1.48, 13.5], [0.0, 2.96, 13.5], [0.0, 0.0, 15.6], [1.48, 1.48, 15.6], [1.48, 1.48, 17.69], [2.96, 0.0, 17.69], [0.0, 0.01, 19.79], [1.48, 1.5, 19.81], [1.48, 1.47, 21.93], [0.0, 0.04, 21.93], [0.0, 14.66, 24.07], [1.48, 1.37, 24.4], [2.96, 2.96, 7.22], [1.48, 4.44, 7.21], [1.48, 4.44, 9.31], [2.96, 2.96, 9.33], [2.96, 5.92, 11.4], [1.48, 4.44, 11.42], [1.48, 4.44, 13.5], [2.96, 5.92, 13.5], [0.0, 2.96, 15.6], [1.48, 4.44, 15.6], [1.48, 4.44, 17.69], [2.96, 2.96, 17.69], [-0.0, 2.96, 19.82], [1.48, 4.42, 19.85], [1.48, 4.41, 22.01], [-0.0, 2.91, 22.03], [-0.0, 2.94, 24.26], [1.48, 4.41, 24.09], [2.96, 5.92, 7.22], [1.48, 7.4, 7.21], [1.48, 7.4, 9.31], [2.96, 5.92, 9.33], [2.96, 8.88, 11.4], [1.48, 7.4, 11.42], [1.48, 7.4, 13.5], [0.0, 8.88, 13.5], [2.96, 5.92, 15.6], [1.48, 7.4, 15.6], [1.48, 7.4, 17.69], [2.96, 5.92, 17.69], [-0.0, 5.9, 19.82], [1.48, 7.36, 19.79], [1.48, 7.38, 21.88], [-0.0, 5.91, 21.99], [-0.0, 5.84, 24.16], [1.48, 7.48, 24.07], [2.96, 8.88, 7.22], [1.48, 10.36, 7.21], [1.48, 10.36, 9.31], [2.96, 8.88, 9.33], [2.96, 11.84, 11.4], [1.48, 10.36, 11.42], [1.48, 10.36, 13.5], [0.0, 11.84, 13.5], [0.0, 8.88, 15.6], [1.48, 10.36, 15.6], [1.48, 10.36, 17.69], [2.96, 8.88, 17.69], [0.0, 8.86, 19.77], [1.48, 10.35, 19.74], [1.48, 10.41, 21.78], [0.0, 8.84, 21.82], [0.0, 9.05, 23.82], [1.48, 10.41, 23.76], [2.96, 11.84, 7.22], [1.48, 13.32, 7.21], [1.48, 13.32, 9.31], [2.96, 11.84, 9.33], [2.96, 14.8, 11.4], [1.48, 13.32, 11.42], [1.48, 13.32, 13.5], [0.0, 14.8, 13.5], [0.0, 11.84, 15.6], [1.48, 13.32, 15.6], [1.48, 13.32, 17.69], [2.96, 11.84, 17.69], [0.0, 11.86, 19.75], [1.48, 13.35, 19.77], [1.48, 13.31, 21.87], [0.0, 11.86, 21.77], [0.0, 11.85, 23.98], [1.48, 13.28, 23.88], [0.0, 8.14, 37.69], [1.48, 6.49, 37.66], [1.48, 2.2, 37.04], [0.0, 10.19, 36.81], [0.0, 0.52, 36.88], [1.48, 13.6, 36.87], [0.0, 5.92, 37.22], [1.48, 4.39, 36.45], [1.48, 9.44, 36.59], [0.0, 2.67, 36.39], [0.0, 13.19, 36.17], [1.48, 11.5, 35.7], [1.48, 7.35, 35.42], [0.0, 5.62, 35.2], [0.0, 1.42, 34.82], [1.48, 9.41, 34.62], [1.48, 14.45, 34.59], [0.0, 12.7, 34.38], [1.48, 5.3, 34.37], [0.0, 3.51, 34.08], [0.0, 8.51, 34.06], [1.48, 1.75, 33.81], [1.48, 12.39, 33.53], [0.0, 10.6, 33.28], [0.0, 6.47, 32.96], [1.48, 4.69, 32.73], [1.48, 0.54, 32.43], [0.0, 8.54, 32.2], [0.0, 13.56, 32.15], [1.48, 11.78, 31.9], [-0.0, 4.39, 31.91], [1.48, 2.6, 31.65], [1.48, 7.63, 31.6], [0.0, 0.84, 31.37], [0.0, 11.48, 31.08], [1.48, 9.7, 30.85], [1.48, 5.56, 30.53], [0.0, 3.77, 30.27], [0.0, 14.44, 29.96], [1.48, 7.63, 29.75], [1.48, 12.69, 29.72], [0.0, 10.89, 29.44], [1.48, 3.45, 29.42], [0.0, 1.71, 29.17], [0.0, 6.74, 29.2], [1.48, 14.74, 28.9], [1.48, 10.56, 28.63], [0.0, 8.82, 28.43], [0.0, 4.64, 28.11], [1.48, 2.96, 27.63], [1.48, 13.53, 27.43], [0.0, 6.71, 27.28], [0.0, 11.76, 27.36], [1.48, 10.16, 26.74], [0.0, 2.57, 26.94], [1.48, 0.87, 26.73], [1.48, 5.89, 26.9], [2.96, 13.89, 26.6], [0.0, 9.66, 26.21], [1.48, 7.94, 26.14]], "largest_force_eV_per_A": 0.036}, "run_times": ["structure search with the learned potential PET-MAD and D3 (150 atoms): 426 s on 16 vCPUs (AMD EPYC).", "r²SCAN+rVV10 potentials and edges of a bulk crystal in our DFT code (2 atoms): 6 s on 16 vCPUs (Intel Xeon).", "HSE06 band edges of a bulk crystal in our DFT code (2 atoms): 4 s on 16 vCPUs (AMD EPYC).", "r²SCAN+rVV10 relaxation of a slab in our DFT code, 3 runs (60 to 150 atoms): 73 to 750 s each on 16 vCPUs (AMD EPYC, Intel Xeon).", "r²SCAN+rVV10 single point of a slab in our DFT code, 3 runs (60 to 150 atoms): 27 to 252 s each on 16 vCPUs (AMD EPYC, Intel Xeon)."]}